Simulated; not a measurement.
{"formula": "LaHfO2N", "space_group": "I2_12_12_1", "property": "effective masses", "method": {"name": "r²SCAN without spin–orbit coupling or phonons, as the bare bands' conductivity masses, averaged over each edge's carriers at 300 K", "program": "The DFT code and BoltzTraP2 26.3.1", "known_error": "In our tests against HSE06 with spin–orbit coupling, r²SCAN's mean masses were 8% off for the electrons of 12 semiconductors and 13% off for the holes of nine, which were mostly too light."}, "notes": ["A carrier's mass is the harmonic mean over directions.", "The distance to the next band is the least at one k-point, among the states within 0.1 eV of the edge.", "Coordinates of k are in the reciprocal axes of the conventional cell.", "The remaining notes are on the crystal's structure and ground state.", "The gap in r²SCAN is typically 20 to 30% too narrow, by our tests."], "structure": {"cell": {"a": 5.856, "b": 5.864, "c": 8.102}, "sites": [["La", "4a", 0.2302, 0, 0.25], ["Hf", "4b", 0.25, 0.5156, 0], ["O", "4a", 0.6464, 0, 0.25], ["O", "4c", 0, 0.25, 0.055], ["N", "4c", 0, 0.25, 0.4389]], "relaxed_in": "r²SCAN", "starting_structure": "a guess, made by putting other elements into another crystal's structure, and relaxing or resizing it with learned potentials"}, "values": {"electron_mass_mₑ": 0.71, "electron_masses_by_direction_mₑ": {"along b": 0.4, "along a": 0.76, "along c": 2.4}, "electron_density_of_states_mass_mₑ": 0.86, "effective_density_of_conduction_states_at_300_K_per_cm3": 2e+19, "conduction_bottom_at": "Γ", "distance_to_the_next_conduction_band_eV": 0.43, "hole_mass_mₑ": 1.3, "hole_masses_by_direction_mₑ": {"along a": 0.74, "along b": 1.4, "along c": 5.5}, "hole_density_of_states_mass_mₑ": 1.7, "effective_density_of_valence_states_at_300_K_per_cm3": 5.4e+19, "valence_top_at": "zone-boundary point k = (0, 0, 1)", "distance_to_the_next_valence_band_eV": 0.46}, "ground_state": {"method": "r²SCAN", "program": "dft", "energy_above_hull_meV_per_atom": 4, "magnetic_order": "none"}, "run_times": {"this_property": ["r²SCAN single point with band energies, 2 runs (10 atoms, 4×4×4 k-mesh): 10 s (bands at 10 k-points) and 16 s (bands at 64 k-points) on 4 vCPUs (AMD EPYC).", "r²SCAN single point with band energies, 4 runs (10 atoms, 4×4×4 k-mesh): from 13 s (bands at 181 k-points) to 21 s (bands at 320 k-points) on 16 vCPUs (AMD EPYC), summing to 62 s.", "BoltzTraP2, band interpolation and Boltzmann transport (10 atoms, 4 bands, 479 irreducible k-points): 16 s on 4 vCPUs (AMD EPYC).", "Together these used 19 vCPU-minutes."]}}